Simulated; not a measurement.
{"series": "P at the grain boundaries of Ru (hcp)", "what_changes": "the boundary", "about": "These values are gathered from the members' own records, and the series may have further members that aren't given here. A pair of members is compared in the methods that have both. The methods disagree on it if two put it in opposite orders, each by more than any stated margin, and it's otherwise too close to tell if one is within that margin. Signs are counted likewise. A percentage is null where the mean size is within the margin. Agreement between methods doesn't show that they're right.", "quantities": [{"quantity": "segregation energy, in eV: the guest's lowest form at the boundary less its lowest in the bulk, so negative where it's bound", "methods_and_checks": ["r²SCAN relaxations, from a learned potential's search, with the other methods as single points on those structures, scaled to their own lattices. They're at 0 K, with one guest in a small periodic cell. In our tests on 14 cases in metals, twice the area moved the lowest segregation energy by 0.04 eV on average (6% of the mean size, and at most 0.20 eV), and the change in the work of separation by 0.05 eV on average (5% of the mean size, and at most 0.39 eV). Harder searches on other potentials found a form over 0.05 eV lower, in the bulk or at the boundary, in none of 40 random cases, and on the faces in 1 of 40. This sort missed its lab check, of segregation energies in metals. Differences between guests' enthalpies in one metal were off by 0.43 eV, or 139% of their measured size. The median of three of our higher-energy boundaries stood for a polycrystal. Ours is the lowest site's energy at 0 K, while a measurement is made hot, and averages over many sites."], "members": [{"member": "Σ13 (31-40)[0001] symmetric tilt boundary", "r²SCAN": -2.24, "PBEsol": -2.23, "RPBE": -2.09}, {"member": "(10-11)[1-210] symmetric tilt boundary", "r²SCAN": -1.13, "PBEsol": -1.13, "RPBE": -1.05}, {"member": "(11-22)[1-100] symmetric tilt boundary", "r²SCAN": -0.64, "PBEsol": -0.63, "RPBE": -0.61}, {"member": "(10-13)[1-210] symmetric tilt boundary", "r²SCAN": -1.11, "PBEsol": -1.08, "RPBE": -1.03}, {"member": "(10-12)[1-210] symmetric tilt boundary", "r²SCAN": -1.5, "PBEsol": -1.52, "RPBE": -1.41}, {"member": "(11-21)[1-100] symmetric tilt boundary", "r²SCAN": -1.17, "PBEsol": -1.14, "RPBE": -1.1}, {"member": "(20-21)[1-210] symmetric tilt boundary", "r²SCAN": -1.37, "PBEsol": -1.32, "RPBE": -1.29}, {"member": "Σ7 (0001) twist boundary", "r²SCAN": -1.13, "PBEsol": -1.08, "RPBE": -1.07}, {"member": "Σ7 (21-30)[0001] symmetric tilt boundary", "r²SCAN": -2.17, "PBEsol": -2.19, "RPBE": -2.04}, {"member": "(11-23)[1-100] symmetric tilt boundary", "r²SCAN": -1.71, "PBEsol": -1.69, "RPBE": -1.61}, {"member": "(21-31) twin boundary", "r²SCAN": -2.0, "PBEsol": -2.02, "RPBE": -1.95}, {"member": "(11-24)[1-100] symmetric tilt boundary", "r²SCAN": -2.22, "PBEsol": -2.22, "RPBE": -2.13}], "agreement": {"margin": 0.05, "all methods": {"on_each_member's_sign": {"agree": 12, "disagree": 0}, "on_each_pair's_order": {"agree": 58, "disagree": 0, "too_close_to_tell": 8}}, "PBEsol against r²SCAN": {"on_each_member's_sign": {"agree": 12, "disagree": 0}, "on_each_pair's_order": {"agree": 58, "disagree": 0, "too_close_to_tell": 8}, "mean_difference": 0.0117, "mean_absolute_difference_as_percent_of_the_mean_size": 1.4, "mean_absolute_difference_in_changes_between_members_as_percent_of_their_mean_size": 4.8}, "RPBE against r²SCAN": {"on_each_member's_sign": {"agree": 12, "disagree": 0}, "on_each_pair's_order": {"agree": 58, "disagree": 0, "too_close_to_tell": 8}, "mean_difference": 0.0842, "mean_absolute_difference_as_percent_of_the_mean_size": 5.5, "mean_absolute_difference_in_changes_between_members_as_percent_of_their_mean_size": 6.0}}}, {"quantity": "change in the ideal work of separation, in eV for each guest, when the boundary is parted into two free faces, with the guest in its lowest form on or just under either face", "methods_and_checks": ["r²SCAN relaxations, from a learned potential's search, with the other methods as single points on those structures, scaled to their own lattices. They're at 0 K, with one guest in a small periodic cell. In our tests on 14 cases in metals, twice the area moved the lowest segregation energy by 0.04 eV on average (6% of the mean size, and at most 0.20 eV), and the change in the work of separation by 0.05 eV on average (5% of the mean size, and at most 0.39 eV). Harder searches on other potentials found a form over 0.05 eV lower, in the bulk or at the boundary, in none of 40 random cases, and on the faces in 1 of 40. This sort passed its lab check, of the sign of a guest's effect on cohesion in metals. Most of those measurements are loose, and the size of the change is unchecked."], "members": [{"member": "Σ13 (31-40)[0001] symmetric tilt boundary", "note": "In r²SCAN and RPBE, on the faces, the cell without the guest is magnetic, which may be an artefact.", "r²SCAN": -1.05, "PBEsol": -0.88, "RPBE": -1.0}, {"member": "(10-11)[1-210] symmetric tilt boundary", "r²SCAN": -2.22, "PBEsol": -2.02, "RPBE": -2.08}, {"member": "(11-22)[1-100] symmetric tilt boundary", "note": "In r²SCAN, on the faces, the cell without the guest is magnetic, which may be an artefact.", "r²SCAN": -2.57, "PBEsol": -2.44, "RPBE": -2.38}, {"member": "(10-13)[1-210] symmetric tilt boundary", "note": "In r²SCAN, on the faces, the cell without the guest is magnetic, which may be an artefact.", "r²SCAN": -2.1, "PBEsol": -2.0, "RPBE": -1.98}, {"member": "(10-12)[1-210] symmetric tilt boundary", "r²SCAN": -1.73, "PBEsol": -1.58, "RPBE": -1.6}, {"member": "(11-21)[1-100] symmetric tilt boundary", "note": "In r²SCAN, on the faces, the cell without the guest is magnetic, which may be an artefact.", "r²SCAN": -2.23, "PBEsol": -2.19, "RPBE": -2.06}, {"member": "(20-21)[1-210] symmetric tilt boundary", "note": "In r²SCAN, on the faces, the cell without the guest is magnetic, which may be an artefact.", "r²SCAN": -1.84, "PBEsol": -1.69, "RPBE": -1.71}, {"member": "Σ7 (0001) twist boundary", "r²SCAN": -1.52, "PBEsol": -1.32, "RPBE": -1.42}, {"member": "Σ7 (21-30)[0001] symmetric tilt boundary", "note": "In r²SCAN, PBEsol and RPBE, on the faces, the cell without the guest is magnetic, which may be an artefact.", "r²SCAN": -1.08, "PBEsol": -1.02, "RPBE": -1.12}, {"member": "(11-23)[1-100] symmetric tilt boundary", "note": "In r²SCAN, on the faces, the cell without the guest is magnetic, which may be an artefact.", "r²SCAN": -1.62, "PBEsol": -1.51, "RPBE": -1.51}, {"member": "(21-31) twin boundary", "note": "In r²SCAN, on the faces, the cell without the guest is magnetic, which may be an artefact.", "r²SCAN": -1.35, "PBEsol": -1.24, "RPBE": -1.14}, {"member": "(11-24)[1-100] symmetric tilt boundary", "note": "In r²SCAN, on the faces, the cell without the guest is magnetic, which may be an artefact.", "r²SCAN": -1.2, "PBEsol": -1.13, "RPBE": -1.07}], "agreement": {"margin": 0.05, "all methods": {"on_each_member's_sign": {"agree": 12, "disagree": 0}, "on_each_pair's_order": {"agree": 61, "disagree": 0, "too_close_to_tell": 5}}, "PBEsol against r²SCAN": {"on_each_member's_sign": {"agree": 12, "disagree": 0}, "on_each_pair's_order": {"agree": 63, "disagree": 0, "too_close_to_tell": 3}, "mean_difference": 0.124, "mean_absolute_difference_as_percent_of_the_mean_size": 7.3, "mean_absolute_difference_in_changes_between_members_as_percent_of_their_mean_size": 10.5}, "RPBE against r²SCAN": {"on_each_member's_sign": {"agree": 12, "disagree": 0}, "on_each_pair's_order": {"agree": 62, "disagree": 0, "too_close_to_tell": 4}, "mean_difference": 0.12, "mean_absolute_difference_as_percent_of_the_mean_size": 7.4, "mean_absolute_difference_in_changes_between_members_as_percent_of_their_mean_size": 12.0}}}]}